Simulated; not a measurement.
{"reaction": "MoH2Cp2 + SiH2 → MoH(SiH3)Cp2", "what": "Insertion in the gas: SiH2 inserts into the Mo–H bond.", "abbreviations": {"Cp": "cyclopentadienyl, C5H5"}, "about": "One reaction of two uncharged molecules in the gas. The first is a precursor for atomic layer or chemical vapour deposition, a fragment of one or the product of its earlier exchanges, and the other a co-reactant, etchant, by-product or radical that it may meet. Such reactions run where doses overlap, and are only analogues of those on a surface. The reaction was listed by rule, so the same pair may react faster in another way, and its molecules may never have been made. Each is taken as a monomer, though some, such as BH3 and many of Al's, dimerise. Formulas show which atoms are joined, and no multiple bonds.", "method": {"program": "PySCF 2.15.1, in Gaussian basis sets with density fitting. Elements beyond Kr have scalar-relativistic core potentials, and lighter ones no relativity.", "search": "The learned potential OrbMol-v2 searched each molecule's shapes, conformers and spins. It sought the path from random guesses with the bonds half made, and by drawing the free molecules together, and followed each saddle down on both sides. Isomers of one complex are taken to interconvert freely.", "structures": "The lowest few forms of each molecule and the lowest path's saddles were relaxed in ωB97X-D3(BJ), in def2-TZVP with def2-SVP on C and H. So were that path's intermediates, and the reactants' complex and the deepest one where the potential binds them by over 34 kJ/mol, in one whole spin. That functional also gave the harmonic vibrations (by finite differences), the dipoles, the Mayer bond orders and the Hirshfeld charges, whose free atoms are spherical, spin-restricted Hartree–Fock ones.", "energies": "Single points on those structures in def2-TZVPD, with no counterpoise correction. ωB97M-V is the main method, and each molecule has the spin that is lowest in it. Open shells are unrestricted, and so is a singlet saddle, pair's complex or molecule with a partly filled d shell, where ωB97X-D3(BJ) finds that lower. Those states were tested for stability only in that functional, from which the others start. The d⁰ molecules of Cr, Ru and Os were tested too, unless a doubt says otherwise, but are taken as open shells only where all four functionals prefer that by 8 kJ/mol or more, since exact exchange favours it. Other singlet molecules are restricted and untested. r²SCAN has no exact exchange, and usually puts barriers too low. Spin–orbit coupling is left out, but for the levels of free O, OH and halogen atoms, which are from separate first-order PBE0 runs in our DFT code.", "thermal_terms": "Ideal gases at 1 bar, of rigid rotors with unscaled harmonic vibrations, each in one conformer. The entropy of modes under about 100 cm⁻¹ is damped by Grimme's formula. All the methods share these terms.", "rates": "Transition-state theory from the free reactants over each saddle, with Eckart's tunnelling. That is in series with their meeting, as hard spheres 5 Å across, and with the products' parting, by detailed balance with such a meeting (or for a single product, with its falling apart at kT/h). They're forward rates, in the limit of high pressure, with any complex in a steady state. An error of 10 kJ/mol changes one eightfold at 300 °C. The shared entropies' error can be tenfold too, and isn't in the spread."}, "known_errors": ["Against measurements on small molecules, ωB97M-V missed three of our five marks. Its reaction enthalpies are off by 7 kJ/mol on average (8%) in 27 cases with no transition metal, which passed, and by 20 (24%) in 14 with one, which missed. Its 16 rates of abstraction are off threefold on average, which passed. Its 12 other rates are off twentyfold, and their changes between like cases by 106%, which missed. The worst are its only two of transition metals: Ti(NMe2)4 with NH3 is ten million times too slow, for no known reason, and Fe(CO)4 with H2, which changes spin, 20,000 times too fast. Its 20 activation energies are off by 7 kJ/mol (42%), which missed. In that order CCSD(T), which lacks that Ti case, is off by 6%, 16%, elevenfold, eightfold and 21%. Four more cases have no calculated rate. Nearly all the rates are of silanes and germanes, and none is of Mo, W, Ru, Rh or Ir, nor of an exchange between centres, a silylation, an addition to an oxo or a transfer of O.", "In 47 random cases with a rate, most of them small, a separate search from other random starts gave one over ten times higher in 1 (2%), by 300,000 times, and over ten times lower in 2.", "DFT refines only the potential's lowest saddle for a stage, unless that fails. "], "molecules": {"MoH2Cp2": {"spin": "singlet", "reacting_bonds": ["Mo–H 1.67 Å, order 0.84"], "charges_e": ["Mo +0.35"], "dipole_D": 1.38, "symmetry_number": 2}, "SiH2": {"spin": "singlet", "dipole_D": 0.27, "symmetry_number": 2}, "MoH(SiH3)Cp2": {"spin": "singlet", "reacting_bonds": ["Mo–Si 2.49 Å, order 0.89", "Si–H 1.50 Å, order 0.93"], "charges_e": ["Mo +0.32", "Si +0.08"], "dipole_D": 3.59, "symmetry_number": 1}}, "the_parted_bond_in_the_product": "Mo–H 3.40 Å, order 0.02", "reaction_enthalpy_at_298_K_kJ_mol": {"ωB97M-V": -262.7, "PW6B95-D3(BJ)": -276.7, "PBE0-D3(BJ)": -283.4, "r²SCAN-D4": -280.2, "range": "20.7 kJ/mol, 8% of their mean size", "signs": "agree"}, "of_which_zero_point_kJ_mol": 17.6, "reaction_entropy_at_298_K_J_mol_K": -160.6, "ωB97M-V_reaction_free_energy_at_1_bar_kJ_mol": {"100 °C": -202.5, "200 °C": -186.2, "300 °C": -169.9, "400 °C": -153.7}, "paths": [{"whole_spin": "singlet", "tries": 104, "path": "The lowest found. A lower one may exist.", "stages": [{"imaginary_mode_cm-1": "720i", "enthalpy_over_the_free_reactants_at_298_K_kJ_mol": {"ωB97M-V": -65.0, "PW6B95-D3(BJ)": -93.6, "PBE0-D3(BJ)": -100.8, "r²SCAN-D4": -106.5, "range": "41.5 kJ/mol, 45% of their mean size", "signs": "agree"}, "of_which_zero_point_kJ_mol": 10.7, "entropy_at_298_K_J_mol_K": -161.2, "parting": ["Mo–H 2.05 Å, order 0.28"], "forming": ["Mo–Si 2.73 Å, order 0.67", "Si–H 1.60 Å, order 0.68"], "charge_on_the_first_reactants_atoms_e": 0.35, "structure_Å": "Mo 0.00 0.00 0.00; C -0.10 -2.24 0.58; H -0.30 -2.60 1.59; C 1.17 -1.92 0.03; H 2.13 -2.04 0.53; C 0.96 -1.50 -1.33; H 1.75 -1.25 -2.04; C -0.44 -1.53 -1.61; H -0.93 -1.30 -2.55; C -1.08 -1.98 -0.42; H -2.16 -2.09 -0.28; C 1.85 1.14 0.59; H 2.73 0.68 1.03; C 0.78 1.75 1.31; H 0.67 1.79 2.39; C -0.14 2.26 0.36; H -1.09 2.75 0.60; C 0.35 2.02 -0.96; H -0.12 2.34 -1.89; C 1.59 1.33 -0.81; H 2.25 1.03 -1.62; H -1.84 0.54 -0.72; H -0.29 -0.23 1.61; Si -2.61 0.45 0.67; H -3.62 -0.43 0.00; H -3.12 1.85 0.41"}], "lowest_complexes_found": [{"what": "the reactants' complex", "enthalpy_over_the_free_reactants_at_298_K_kJ_mol": {"ωB97M-V": -96.9, "PW6B95-D3(BJ)": -111.8, "PBE0-D3(BJ)": -116.9, "r²SCAN-D4": -113.6, "range": "20.0 kJ/mol, 18% of their mean size", "signs": "agree"}, "entropy_at_298_K_J_mol_K": -151.7, "parting": ["Mo–H 1.75 Å, order 0.57"], "forming": ["Mo–Si 2.99 Å, order 0.43", "Si–H 1.78 Å, order 0.34"], "charge_on_the_first_reactants_atoms_e": 0.37}]}], "rates": {"°C": [100, 200, 300, 400], "log10_rate_constant_cm3_per_molecule_and_s": {"ωB97M-V": [-9.4, -9.3, -9.4, -9.6], "PW6B95-D3(BJ)": [-9.4, -9.3, -9.3, -9.2], "PBE0-D3(BJ)": [-9.4, -9.3, -9.3, -9.2], "r²SCAN-D4": [-9.4, -9.3, -9.3, -9.2], "range": [0.0, 0.0, 0.1, 0.4]}, "ωB97M-V_log10_chance_per_collision": [0.0, 0.0, -0.1, -0.4], "ωB97M-V_limited_at_300_°C_by": "the reactants' meeting, so this is only a ceiling, and the need to line up can make the real rate far lower", "ωB97M-V_tunnelling_factor_at_the_highest_saddle": [1.0, 1.0, 1.0, 1.0]}, "doubts": ["A single product has to lose its energy in collisions, so at a reactor's low pressure the rate can be far lower, or the product may fall apart in another way.", "Some of these results are doubtful; see the notes after them."], "notes_on_the_results": {"doubts": ["Its highest saddle lies below the free reactants in electronic energy, where transition-state theory overstates the rate. No barrier was sought on the way into the complex before it."]}, "run_times": ["search over shapes, conformers and spins, with the learned potential OrbMol-v2, 2 runs (3 to 23 atoms): 13 to 127 s each on 4 vCPUs (Intel Xeon).", "ωB97X-D3(BJ) relaxations and vibrations, and single points in four functionals, in PySCF, 2 runs (23 to 26 atoms): 2,501 to 2,820 s each on 8 vCPUs (AMD EPYC).", "ωB97X-D3(BJ) relaxations and vibrations, and single points in four functionals, in PySCF (3 atoms): 13 s on 4 vCPUs (AMD EPYC).", "search over shapes, conformers and spins, with the learned potential OrbMol-v2 (26 atoms): 207 s on 16 vCPUs (AMD EPYC).", "search for a reaction's path, with the learned potential OrbMol-v2 (26 atoms): 1,072 s on 16 vCPUs (AMD EPYC).", "ωB97X-D3(BJ) saddle search and vibrations, and single points in four functionals, in PySCF (26 atoms): 3,575 s on 8 vCPUs (AMD EPYC).", "ωB97X-D3(BJ) relaxation of a complex, its vibrations, and single points in four functionals, in PySCF (26 atoms): 5,985 s on 8 vCPUs (AMD EPYC)."]}